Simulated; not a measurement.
{"material": "Fd-3m Pd₁₃Te₃(110) on P-4m2 InGaSb₂(100) [zincblende (110)]", "family": "metals on semiconductors and insulators", "design": {"substrate": "InGaSb2", "film": "Pd13Te3", "fit": 1}, "method": "One abrupt interface between two stoichiometric slabs in vacuum, at 0 K, with the film strained to the substrate. Indices are on the axes of each space group's standard setting. Each crystal was relaxed beforehand in r²SCAN+rVV10 in VASP. The learned potential PET-MAD ranked its faces and endings, and with D3 chose the arrangement, and but for magnetic metals and some other magnets set the film's thinning and inner displacements and each slab's far face, which DFT holds as they are. r²SCAN+rVV10 in our DFT code (PAW, 480 eV, dipole correction) relaxed up to 6 Å on each side of the interface, and the same atoms of each slab alone, for up to three pairs of endings. The values are those of the pair with the highest work of separation less the cost of its two cuts, which is the potential's less what the bare slabs gain in DFT. Band edges are those of the unstrained bulk crystals in HSE06, plus any spin–orbit shift from r²SCAN in VASP, lined up by the atoms' potentials in each slab's middle, and followed to the interface along any field there.", "check_against_measurements": {"summary": "The barriers were compared with published measurements on 249 pairs, whatever face was measured and with a pair's two barriers related by its measured gap, and were 0.45 eV off for electrons and 0.53 for holes (root mean square), with the largest misses on wide gaps. Their differences between two substrates under one metal beat predicting none, though for electrons only narrowly without the gaps of over 5 eV, but those between two metals on one substrate didn't: they were 0.44 eV off against 0.38, though 70% of those measured at 0.2 eV or more had the right sign. The works were compared with those of 62 pairs, mostly from liquid drops on ceramics or glass and then raised by 28% (the median by which the solid metals' calculated surface energies exceed their liquids' measured surface tensions), and were 0.76 J/m² too high on average, most of all on nitrides, SiC and diamond, and their differences were worse than predicting none (1.04 against 0.54 J/m²). The dipole is unchecked. Where two metals' barriers were calculated to differ by 0.65 eV or more, the measured difference was typically a third of that, so a ranking of metals is the calculation's, and may not hold in real contacts. The 25 electron barriers that were calculated at 0.6 eV or less, with 1.5 eV or more for holes, were 0.5 eV too low on average. About a fifth of the library was added after this comparison: most of its magnets, ordered alloys and semimetals, every crystal of over 24 atoms, and those with Pr, Nd or a noble gas. Eleven electron barriers with those metals, seven of them Cr's, were then 0.77 eV off, or 0.43 without Cr on BN, which was 2.2 eV too low. Three more were stopped unfinished.", "properties": {"electron barrier": {"bar": "missed, with an error in a change of substrate of 0.63 eV, against a bar of 0.40 and 1.31 for predicting no change", "least_change_taken_as_resolved": "0.65 eV"}, "hole barrier": {"bar": "missed, with an error in a change of substrate of 0.80 eV, against a bar of 0.40 and 1.71 for predicting no change", "least_change_taken_as_resolved": "0.8 eV"}}, "failed": {"a barrier's change between two metals on one substrate": "an error of 0.44 eV, against a bar of 0.40 and 0.38 for predicting no change", "work of separation": "an error in a change of 1.04 J/m², against a bar of 0.45 and 0.54 for predicting no change"}}, "known_limit": "Against measurements of liquid metals on crystals with a gap, this method's works of separation did worse than predicting no change. They are those of ideal, clean faces, and can be many times the measured ones, above all on diamond, SiC and nitrides.", "warnings": ["Under this face, InGaSb₂'s ordered cell has planes with unlike shares of In and Ga, where a random alloy's are alike. So its bare levels and the values belong to this ordering and ending, and needn't be the alloy's.", "InGaSb₂ is a small ordered cell, which stands for a crystal whose mixed atoms are usually disordered. Its gap and band edges may differ from a random one's by a few tenths of an eV.", "Only those faces of Pd₁₃Te₃ that have small cells were tried, so it may have one of lower energy.", "Nothing tests how far the two crystals would react in time, or whether this interface could be grown. Other faces, endings or oxygen contents can give very different values."], "caution": "Some of these results are doubtful; see the notes after them.", "substrate": {"formula": "InGaSb2", "space_group": "P-4m2", "lattice_lengths_A": [4.445, 4.445, 6.388], "face": "(100)", "cells_in_the_ending": 1, "outer_planes_before_relaxing": "GaSb, InSb at 2.2 Å", "on_the_relaxed_bare_face": "each element's outermost atom lies at a depth of 0.0 Å for Sb, 0.9 Å for Ga and 2.4 Å for In", "hse06_gap_eV": 0.11, "r2scan_rvv10_gap_without_spin_orbit_coupling_eV": 0.06, "spin_orbit_coupling_included": true, "bare_ionisation_energy_eV": 4.59, "bare_electron_affinity_eV": 4.47}, "film": {"formula": "Pd13Te3", "space_group": "Fd-3m", "lattice_lengths_A": [12.745, 12.745, 12.745], "face": "(110)", "cells_in_the_ending": 1, "outer_planes_before_relaxing": "Pd₈Te₂, Pd₆ at 0.3 Å, Pd₁₂Te₄ at 2.4 Å", "on_the_relaxed_bare_face": "each element's outermost atom lies at a depth of 0.0 Å for Te and 0.2 Å for Pd", "note": "The lattice lengths are the unstrained crystal's, and the bare levels the strained film's.", "bare_work_function_eV": 5.0}, "fit": "1 cell of Pd₁₃Te₃(110) on 4 of InGaSb₂(100), with [1-10] along [010], in 113.6 Å² and 176 atoms; the film is strained by +0.2% and −1.4% in the plane and +0.5% along its normal", "values": {"electron_barrier_eV": -0.13, "hole_barrier_eV": 0.25, "work_of_separation_J_per_m2": 1.99, "shortest_distance_across_A": 2.37, "interface_dipole_eV": 0.66}, "standard_errors": {"work_of_separation_J_per_m2": 0.01, "electron_barrier_eV": 0.2, "hole_barrier_eV": 0.2, "interface_dipole_eV": 0.21, "shortest_distance_across_A": 0.09}, "definitions": {"electron_barrier_eV": "The substrate's conduction edge less the Fermi level.", "hole_barrier_eV": "The Fermi level less the substrate's valence edge.", "work_of_separation_J_per_m2": "The energy to part the interface into two relaxed slabs, with the film still strained.", "shortest_distance_across_A": "The shortest distance between an atom of the substrate and one of the film.", "interface_dipole_eV": "How far joining raises the film's levels against the substrate's, from where a common vacuum level puts them.", "standard_errors": "Rough allowances for tied endings, a field in a slab, charge in r²SCAN's bands or a semimetal's gap on the k-mesh. They aren't statistical, and leave out the method's own error."}, "search": ["the learned potential PET-MAD, with D3's dispersion, relaxed 32 placings of 4 pairs of endings, and has a work of separation of 1.99 J/m² for this one", "InGaSb₂ ends, before relaxing and in one cell of its face, in GaSb, InSb at 2.2 Å", "Pd₁₃Te₃ ends, before relaxing and in one cell of its face, in Pd₈Te₂, Pd₆ at 0.3 Å, Pd₁₂Te₄ at 2.4 Å", "InGaSb₂'s indices are on its ordered cell's axes, and its (100) is the (110) face of its parent zincblende"], "other_endings": ["in the same DFT with InGaSb₂ ending in InSb, GaSb at 2.2 Å, which ranks 0.03 J/m² behind: electron barrier −0.14 eV, hole barrier 0.25 eV, dipole +0.81 eV and work of separation 1.97 J/m², with a bare ionisation energy of 4.44 eV for InGaSb₂ and Pd–In nearest across (its joined cell's furthest atom, of In, moved 1.26 Å; less sure, for charge in r²SCAN's own bands, a negative barrier and a rearranged joined cell)", "in the same DFT with Pd₁₃Te₃ ending in Pd₁₂Te₄, Pd₈Te₂ at 2.2 Å, Pd₆ at 2.4 Å, which ranks 0.60 J/m² behind: electron barrier 0.01 eV, hole barrier 0.10 eV, dipole +0.29 eV and work of separation 1.39 J/m², with a bare work function of 4.77 eV for Pd₁₃Te₃ and Pd–Ga nearest across (its joined cell's furthest atom, of Ga, moved 1.00 Å; less sure, for charge in r²SCAN's own bands)", "another pair of endings ties with the first, in this ranking or in the potential's alone, so its values could have come first"], "bonding": "shortest distance across 2.37 Å (Pd–Ga, the film's atom first); contacts within 1.17 times their covalent radii and 0.7 Å of both atoms' shortest: Pd–Ga 10.6 per nm² at 2.37–2.71 Å, Pd–Sb 12.3 per nm² at 2.55–2.79 Å, Te–Ga 1.8 per nm² at 2.90–3.02 Å", "structure": {"cell_A": [[8.889, 0.0, 0.0], [0.0, 12.776, 0.0], [0.0, 0.0, 48.0]], "symbols": "In Sb Ga Sb In Sb Ga Sb In Sb Ga Sb In Sb Ga Sb In Sb Ga Sb In Sb Ga Sb In Sb Ga Sb In Sb Ga Sb In Sb Ga Sb In Sb Ga Sb In Sb Ga Sb In Sb Ga Sb In Sb Ga Sb In Sb Ga Sb In Sb Ga Sb In Sb Ga Sb In Sb Ga Sb In Sb Ga Sb In Sb Ga Sb In Sb Ga Sb Pd Pd Pd Pd Pd Pd Pd Pd Pd Pd Pd Pd Te Te Te Te Pd Pd Pd Pd Pd Pd Pd Pd Te Te Pd Pd Pd Pd Pd Pd Pd Pd Pd Pd Pd Pd Pd Pd Pd Pd Pd Pd Te Te Te Te Pd Pd Pd Pd Pd Pd Pd Pd Te Te Pd Pd Pd Pd Pd Pd Pd Pd Pd Pd Pd Pd Pd Pd Pd Pd Pd Pd Te Te Te Te Pd Pd Pd Pd Pd Pd Pd Pd Te Te Pd Pd Pd Pd Pd Pd", "substrate_atoms": 80, "positions_from_the_learned_potential_A": [[8.88, 12.33, 7.62], [2.22, 4.46, 6.87], [2.23, 3.25, 9.26], [0.0, 1.75, 9.32], [0.0, 0.0, 11.53], [2.22, 4.68, 11.53], [2.22, 3.19, 13.76], [0.0, 1.71, 13.76], [0.0, 0.0, 15.98], [2.22, 4.68, 15.98], [2.22, 3.19, 18.2], [0.0, 1.71, 18.2], [0.0, 0.0, 20.42], [2.22, 4.68, 20.42], [2.24, 3.16, 22.6], [0.01, 1.71, 22.66], [0.0, 0.0, 24.86], [2.21, 4.69, 24.81], [2.56, 4.02, 27.31], [8.77, 1.6, 27.19], [8.88, 5.94, 7.62], [2.22, 10.85, 6.87], [2.23, 9.63, 9.26], [0.0, 8.14, 9.32], [0.0, 6.39, 11.53], [2.22, 11.07, 11.53], [2.22, 9.58, 13.76], [0.0, 8.1, 13.76], [0.0, 6.39, 15.98], [2.22, 11.07, 15.98], [2.22, 9.58, 18.2], [0.0, 8.1, 18.2], [0.0, 6.39, 20.42], [2.22, 11.07, 20.42], [2.2, 9.59, 22.63], [8.88, 8.09, 22.66], [8.86, 6.36, 24.88], [2.22, 11.05, 24.87], [2.47, 9.42, 26.95], [0.13, 8.11, 27.11], [4.44, 12.33, 7.62], [6.66, 4.46, 6.87], [6.67, 3.25, 9.26], [4.45, 1.75, 9.32], [4.44, 0.0, 11.53], [6.67, 4.68, 11.53], [6.67, 3.19, 13.76], [4.44, 1.71, 13.76], [4.44, 0.0, 15.98], [6.67, 4.68, 15.98], [6.67, 3.19, 18.2], [4.44, 1.71, 18.2], [4.44, 0.0, 20.42], [6.67, 4.68, 20.42], [6.69, 3.2, 22.64], [4.47, 1.72, 22.65], [4.45, 12.72, 24.79], [6.63, 4.66, 24.89], [6.48, 3.33, 27.16], [4.11, 1.45, 27.16], [4.44, 5.94, 7.62], [6.66, 10.85, 6.87], [6.67, 9.63, 9.26], [4.45, 8.14, 9.32], [4.44, 6.39, 11.53], [6.67, 11.07, 11.53], [6.67, 9.58, 13.76], [4.44, 8.1, 13.76], [4.44, 6.39, 15.98], [6.67, 11.07, 15.98], [6.67, 9.58, 18.2], [4.44, 8.1, 18.2], [4.44, 6.39, 20.42], [6.67, 11.07, 20.42], [6.68, 9.59, 22.64], [4.44, 8.14, 22.62], [4.43, 6.39, 24.78], [6.69, 11.07, 24.88], [6.84, 10.0, 27.31], [4.78, 8.08, 27.04], [1.94, 0.29, 40.27], [6.38, 3.41, 40.27], [8.59, 8.25, 40.37], [4.17, 8.24, 40.38], [3.7, 5.37, 40.28], [4.58, 11.14, 40.29], [0.17, 5.37, 40.28], [8.17, 11.14, 40.29], [6.38, 6.45, 40.25], [1.93, 10.02, 40.25], [6.38, 0.42, 40.29], [1.93, 3.28, 40.29], [6.38, 9.45, 41.11], [1.93, 7.09, 41.13], [8.61, 1.84, 40.51], [4.16, 1.86, 40.51], [1.94, 7.79, 38.59], [6.38, 8.69, 38.59], [4.1, 0.27, 38.33], [4.22, 3.45, 38.34], [8.55, 3.45, 38.34], [8.66, 0.26, 38.33], [6.38, 11.45, 38.07], [1.94, 5.04, 38.06], [6.38, 4.99, 38.15], [1.94, 11.49, 38.15], [8.81, 9.79, 38.01], [8.39, 6.7, 38.01], [4.37, 6.7, 38.01], [3.95, 9.79, 38.01], [1.94, 1.94, 37.92], [6.38, 1.77, 37.93], [6.38, 6.64, 35.91], [1.94, 9.85, 35.91], [4.16, 1.85, 35.91], [8.6, 1.85, 35.91], [8.42, 11.55, 35.91], [8.79, 4.94, 35.91], [4.35, 11.54, 35.91], [3.98, 4.94, 35.91], [1.94, 0.1, 35.91], [6.38, 3.61, 35.91], [1.94, 6.8, 35.91], [6.38, 9.68, 35.91], [1.94, 3.44, 35.91], [6.38, 0.27, 35.91], [4.16, 8.24, 35.91], [8.61, 8.24, 35.91], [6.38, 1.73, 33.84], [1.94, 1.98, 33.84], [8.5, 6.64, 33.76], [8.71, 9.84, 33.76], [4.05, 9.84, 33.76], [4.27, 6.64, 33.76], [1.94, 5.04, 33.63], [6.38, 11.46, 33.64], [1.94, 11.43, 33.65], [6.38, 5.04, 33.67], [4.27, 3.47, 33.6], [4.05, 0.27, 33.53], [8.72, 0.26, 33.57], [8.49, 3.46, 33.59], [6.38, 8.37, 33.55], [1.94, 8.15, 33.5], [1.93, 0.25, 31.42], [6.38, 3.51, 31.32], [8.62, 8.25, 31.41], [4.12, 8.24, 31.31], [3.98, 5.07, 31.34], [4.35, 11.27, 31.44], [8.77, 5.12, 31.41], [8.38, 11.31, 31.47], [6.36, 6.53, 31.5], [1.92, 10.01, 31.34], [6.35, 0.46, 31.31], [1.9, 3.22, 31.36], [6.38, 9.74, 31.45], [1.96, 6.67, 31.46], [8.56, 1.88, 31.47], [4.16, 1.94, 31.45], [1.97, 8.09, 29.21], [6.33, 8.33, 29.27], [4.05, 0.19, 29.4], [4.43, 3.49, 28.91], [8.41, 3.43, 29.11], [8.71, 0.18, 29.37], [6.36, 11.4, 29.22], [1.85, 5.05, 29.3], [6.43, 5.25, 29.22], [1.94, 11.46, 29.14], [8.68, 9.89, 29.08], [8.56, 6.63, 29.12], [4.17, 6.48, 28.97], [4.05, 9.92, 28.93], [1.97, 2.08, 28.73], [6.4, 1.29, 28.49]], "relaxed_positions_A": [[8.88, 12.33, 7.62], [2.22, 4.46, 6.87], [2.23, 3.25, 9.26], [0.0, 1.75, 9.32], [0.0, 0.0, 11.53], [2.22, 4.68, 11.53], [2.22, 3.19, 13.76], [0.0, 1.71, 13.76], [0.0, 0.0, 15.98], [2.22, 4.68, 15.98], [2.22, 3.19, 18.2], [0.0, 1.71, 18.2], [0.0, 0.0, 20.42], [2.22, 4.68, 20.42], [2.25, 3.18, 22.64], [0.03, 1.71, 22.66], [0.01, 0.0, 24.89], [2.25, 4.68, 24.87], [2.84, 4.29, 27.43], [8.82, 1.64, 27.2], [8.88, 5.94, 7.62], [2.22, 10.85, 6.87], [2.23, 9.63, 9.26], [0.0, 8.14, 9.32], [0.0, 6.39, 11.53], [2.22, 11.07, 11.53], [2.22, 9.58, 13.76], [0.0, 8.1, 13.76], [0.0, 6.39, 15.98], [2.22, 11.07, 15.98], [2.22, 9.58, 18.2], [0.0, 8.1, 18.2], [0.0, 6.39, 20.42], [2.22, 11.07, 20.42], [2.2, 9.58, 22.63], [8.88, 8.06, 22.68], [8.9, 6.35, 24.93], [2.24, 11.07, 24.83], [2.51, 9.44, 26.89], [0.17, 8.17, 27.09], [4.44, 12.33, 7.62], [6.66, 4.46, 6.87], [6.67, 3.25, 9.26], [4.45, 1.75, 9.32], [4.44, 0.0, 11.53], [6.67, 4.68, 11.53], [6.67, 3.19, 13.76], [4.44, 1.71, 13.76], [4.44, 0.0, 15.98], [6.67, 4.68, 15.98], [6.67, 3.19, 18.2], [4.44, 1.71, 18.2], [4.44, 0.0, 20.42], [6.67, 4.68, 20.42], [6.71, 3.2, 22.65], [4.48, 1.72, 22.64], [4.48, 12.73, 24.79], [6.64, 4.67, 24.9], [6.52, 3.3, 27.15], [4.05, 1.44, 27.16], [4.44, 5.94, 7.62], [6.66, 10.85, 6.87], [6.67, 9.63, 9.26], [4.45, 8.14, 9.32], [4.44, 6.39, 11.53], [6.67, 11.07, 11.53], [6.67, 9.58, 13.76], [4.44, 8.1, 13.76], [4.44, 6.39, 15.98], [6.67, 11.07, 15.98], [6.67, 9.58, 18.2], [4.44, 8.1, 18.2], [4.44, 6.39, 20.42], [6.67, 11.07, 20.42], [6.71, 9.61, 22.66], [4.46, 8.17, 22.59], [4.44, 6.4, 24.73], [6.7, 11.05, 24.91], [6.84, 9.95, 27.35], [4.76, 8.04, 27.05], [1.92, 0.27, 40.29], [6.36, 3.39, 40.29], [8.57, 8.23, 40.39], [4.15, 8.22, 40.39], [3.68, 5.35, 40.3], [4.56, 11.12, 40.3], [0.15, 5.35, 40.3], [8.15, 11.12, 40.3], [6.36, 6.43, 40.26], [1.91, 10.0, 40.27], [6.36, 0.4, 40.3], [1.91, 3.26, 40.3], [6.36, 9.43, 41.12], [1.91, 7.07, 41.14], [8.58, 1.82, 40.52], [4.14, 1.84, 40.52], [1.92, 7.77, 38.6], [6.36, 8.67, 38.6], [4.08, 0.24, 38.35], [4.2, 3.43, 38.35], [8.53, 3.43, 38.36], [8.64, 0.24, 38.35], [6.36, 11.42, 38.08], [1.91, 5.02, 38.08], [6.36, 4.97, 38.17], [1.92, 11.46, 38.17], [8.79, 9.76, 38.03], [8.37, 6.68, 38.03], [4.35, 6.68, 38.03], [3.93, 9.76, 38.03], [1.92, 1.92, 37.94], [6.36, 1.75, 37.94], [6.36, 6.62, 35.93], [1.92, 9.83, 35.93], [4.14, 1.83, 35.93], [8.58, 1.83, 35.93], [8.4, 11.52, 35.93], [8.77, 4.92, 35.93], [4.32, 11.52, 35.93], [3.95, 4.92, 35.93], [1.92, 0.07, 35.93], [6.36, 3.59, 35.93], [1.92, 6.78, 35.93], [6.36, 9.66, 35.93], [1.92, 3.42, 35.93], [6.36, 0.24, 35.93], [4.14, 8.22, 35.93], [8.58, 8.22, 35.93], [6.36, 1.71, 33.85], [1.92, 1.96, 33.86], [8.48, 6.62, 33.78], [8.69, 9.82, 33.77], [4.03, 9.82, 33.77], [4.25, 6.62, 33.78], [1.92, 5.04, 33.62], [6.36, 11.45, 33.66], [1.93, 11.41, 33.66], [6.36, 5.02, 33.7], [4.25, 3.45, 33.6], [4.03, 0.25, 33.51], [8.71, 0.24, 33.58], [8.47, 3.44, 33.61], [6.35, 8.37, 33.54], [1.92, 8.11, 33.47], [1.92, 0.2, 31.4], [6.34, 3.5, 31.35], [8.59, 8.21, 31.46], [4.07, 8.22, 31.27], [3.93, 5.04, 31.32], [4.32, 11.22, 31.44], [8.71, 5.13, 31.44], [8.36, 11.31, 31.49], [6.3, 6.51, 31.55], [1.88, 10.0, 31.32], [6.3, 0.46, 31.32], [1.85, 3.21, 31.41], [6.38, 9.75, 31.43], [1.94, 6.66, 31.41], [8.52, 1.85, 31.48], [4.11, 1.93, 31.44], [2.04, 8.04, 29.16], [6.23, 8.26, 29.29], [4.02, 0.18, 29.41], [4.6, 3.37, 28.96], [8.27, 3.33, 29.18], [8.73, 0.21, 29.39], [6.36, 11.4, 29.23], [1.65, 4.98, 29.36], [6.45, 5.3, 29.25], [1.9, 11.42, 29.09], [8.66, 9.83, 29.15], [8.53, 6.72, 29.13], [4.05, 6.21, 28.76], [4.05, 9.95, 28.87], [2.0, 2.21, 28.7], [6.4, 1.19, 28.38]], "largest_force_eV_per_A": 0.052}, "notes_on_the_results": {"warnings": ["r²SCAN inverts InGaSb₂'s bands, at least with spin–orbit coupling, so its shifts are those of its p and s levels at Γ, which were told apart once beforehand. Its edges are less sure for that.", "The Fermi level has reached r²SCAN's own conduction band, whose carriers hold it back, so the barriers are less sure. The edges are read just behind the relaxed atoms.", "A negative barrier's size isn't reliable, since the edges were corrected after the charge had settled, and the k-mesh misses the band's extremum. It means that there is little or no barrier, and that the other is about the gap.", "The joined cell has rearranged, moving an atom of Ga in InGaSb₂ by 1.3 Å, and another search could end elsewhere."]}, "run_times": ["structure search with the learned potential PET-MAD and D3 (176 atoms): 488 s on 16 vCPUs (AMD EPYC).", "r²SCAN+rVV10 potentials and edges of a bulk crystal in our DFT code (4 atoms): 4 s on 16 vCPUs (AMD EPYC).", "HSE06 band edges of a bulk crystal in our DFT code (4 atoms): 6 s on 16 vCPUs (AMD EPYC).", "r²SCAN+rVV10 relaxation of a slab in our DFT code, 7 runs (80 to 176 atoms): 81 to 926 s each on 16 vCPUs (AMD EPYC, Intel Xeon).", "r²SCAN+rVV10 single point of a slab in our DFT code, 3 runs (176 atoms): 507 to 689 s each on 60 vCPUs (Intel Xeon).", "r²SCAN+rVV10 single point of a slab in our DFT code, 4 runs (80 to 96 atoms): 99 to 293 s each on 16 vCPUs (AMD EPYC)."]}